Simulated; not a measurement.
{"formula": "Ba4LuIr3O12", "space_group": "R-3m", "property": "altermagnetism and spin splitting", "method": {"name": "r²SCAN", "program": "dft", "known_error": "Its classing of a given order agreed with a second analysis for all 137 antiferromagnets in our tests, so it is as sure as the calculated order and structure."}, "notes": ["These values belong to the calculated collinear order, which may well not be the real one, and another order would have others.", "The values leave out spin–orbit coupling.", "The remaining notes are on the crystal's structure and ground state.", "Without a U, r²SCAN can turn an insulating oxide or halide with moments into a metal.", "The magnetic orders were compared without spin–orbit coupling, which is strong on Ir, and can change which is lowest.", "r²SCAN can give a metal moments that are too large, or that the real one lacks, and can choose the wrong order."], "structure": {"cell": {"a": 5.854, "c": 29.118}, "sites": [["Ba", "6c", 0, 0, 0.1283], ["Ba", "6c", 0, 0, 0.2871], ["Lu", "3a", 0, 0, 0], ["Ir", "3b", 0, 0, 0.5], ["Ir", "6c", 0, 0, 0.4134], ["O", "18h", 0.1575, 0.8425, 0.4573], ["O", "18h", 0.1589, 0.8411, 0.6242]], "relaxed_in": "r²SCAN", "starting_structure": "a guess, made by putting other elements into another crystal's structure, and relaxing or resizing it with learned potentials"}, "values": {"is_altermagnet": false, "largest_spin_moment_within_a_sphere_μB": 0.45}, "ground_state": {"method": "r²SCAN", "program": "dft", "energy_above_hull_meV_per_atom": 0, "magnetic_order": "antiferromagnetic"}, "notes_on_the_results": {"notes": ["In the calculated order, spins are opposed in all of the Ir2–Ir2 pairs at 5.04 Å and in none at 5.76 Å. An element's sites are numbered as they come in the structure. The real crystal's pattern can be another.", "It isn't an altermagnet, since a translation takes one spin's atoms to the other's, which makes the two spins' bands the same at every k-point. None of the orders that were searched is one.", "The remaining notes are on the crystal's structure and ground state.", "The crystal's relaxation began in space group C2/m with 20 atoms in the primitive cell, and ended within 0.03 Å of the higher symmetry of space group R-3m.", "The ground state's Fermi level lies about 0.4 eV below a gap of about 0.3 eV, with 4 holes between them for every 40 atoms."]}}